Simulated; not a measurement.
{"material": "P4/mmm CoPt(001) on I-42m Cu₂CdSnTe₄(001)", "family": "metals on semiconductors and insulators", "design": {"substrate": "Cu2CdSnTe4", "film": "CoPt", "fit": 1}, "method": "One abrupt interface between two stoichiometric slabs in vacuum, at 0 K, with the film strained to the substrate. Indices are on the axes of each space group's standard setting. Each crystal was relaxed beforehand in r²SCAN+rVV10 in VASP. The learned potential PET-MAD ranked its faces and endings, and with D3 chose the arrangement, and but for magnetic metals and some other magnets set the film's thinning and inner displacements and each slab's far face, which DFT holds as they are. r²SCAN+rVV10 in our DFT code (PAW, 480 eV, dipole correction) relaxed up to 6 Å on each side of the interface, and the same atoms of each slab alone, for up to three pairs of endings. The values are those of the pair with the highest work of separation less the cost of its two cuts, which is the potential's less what the bare slabs gain in DFT. Band edges are those of the unstrained bulk crystals in HSE06, plus any spin–orbit shift from r²SCAN in VASP, lined up by the atoms' potentials in each slab's middle, and followed to the interface along any field there.", "check_against_measurements": {"summary": "The barriers were compared with published measurements on 249 pairs, whatever face was measured and with a pair's two barriers related by its measured gap, and were 0.45 eV off for electrons and 0.53 for holes (root mean square), with the largest misses on wide gaps. Their differences between two substrates under one metal beat predicting none, though for electrons only narrowly without the gaps of over 5 eV, but those between two metals on one substrate didn't: they were 0.44 eV off against 0.38, though 70% of those measured at 0.2 eV or more had the right sign. The works were compared with those of 62 pairs, mostly from liquid drops on ceramics or glass and then raised by 28% (the median by which the solid metals' calculated surface energies exceed their liquids' measured surface tensions), and were 0.76 J/m² too high on average, most of all on nitrides, SiC and diamond, and their differences were worse than predicting none (1.04 against 0.54 J/m²). The dipole is unchecked. Where two metals' barriers were calculated to differ by 0.65 eV or more, the measured difference was typically a third of that, so a ranking of metals is the calculation's, and may not hold in real contacts. The 25 electron barriers that were calculated at 0.6 eV or less, with 1.5 eV or more for holes, were 0.5 eV too low on average. About a fifth of the library was added after this comparison: most of its magnets, ordered alloys and semimetals, every crystal of over 24 atoms, and those with Pr, Nd or a noble gas. Eleven electron barriers with those metals, seven of them Cr's, were then 0.77 eV off, or 0.43 without Cr on BN, which was 2.2 eV too low. Three more were stopped unfinished.", "properties": {"electron barrier": {"bar": "missed, with an error in a change of substrate of 0.63 eV, against a bar of 0.40 and 1.31 for predicting no change", "least_change_taken_as_resolved": "0.65 eV"}, "hole barrier": {"bar": "missed, with an error in a change of substrate of 0.80 eV, against a bar of 0.40 and 1.71 for predicting no change", "least_change_taken_as_resolved": "0.8 eV"}}, "failed": {"a barrier's change between two metals on one substrate": "an error of 0.44 eV, against a bar of 0.40 and 0.38 for predicting no change", "work of separation": "an error in a change of 1.04 J/m², against a bar of 0.45 and 0.54 for predicting no change"}}, "warnings": ["Spin–orbit coupling may close or invert Cu₂CdSnTe₄'s gap, which these edges don't allow for, so they may be out by a few tenths of an eV.", "Nothing tests how far the two crystals would react in time, or whether this interface could be grown. Other faces, endings or oxygen contents can give very different values."], "caution": "Some of these results are doubtful; see the notes after them.", "substrate": {"formula": "Cu2CdSnTe4", "space_group": "I-42m", "lattice_lengths_A": [6.214, 6.214, 12.35], "face": "(001)", "cells_in_the_ending": 1, "outer_planes_before_relaxing": "Cu, Te₂ at 1.3 Å (the cut goes through a plane of Cu₂, and leaves it partly filled, with Cu)", "on_the_relaxed_bare_face": "each element's outermost atom lies at a depth of 0.0 Å for Te, 0.0 Å for Cu, 1.7 Å for Cd and 1.8 Å for Sn", "hse06_gap_eV": 0.51, "r2scan_rvv10_gap_without_spin_orbit_coupling_eV": 0.17, "spin_orbit_coupling_included": true, "bare_ionisation_energy_eV": 4.87, "bare_electron_affinity_eV": 4.36}, "film": {"formula": "CoPt", "space_group": "P4/mmm", "lattice_lengths_A": [2.672, 2.672, 3.711], "face": "(001)", "cells_in_the_ending": 1, "outer_planes_before_relaxing": "Co, Pt at 1.9 Å", "on_the_relaxed_bare_face": "each element's outermost atom lies at a depth of 0.0 Å for Co and 1.7 Å for Pt", "note": "The lattice lengths are the unstrained crystal's, and the bare levels the strained film's.", "bare_work_function_eV": 4.35}, "fit": "5 cells of CoPt(001) on 1 of Cu₂CdSnTe₄(001), with [2-10] along [100], in 38.6 Å² and 72 atoms; the film is strained by +4.0% and +4.0% in the plane and −4.4% along its normal", "values": {"electron_barrier_eV": 0.26, "hole_barrier_eV": 0.25, "work_of_separation_J_per_m2": 1.99, "shortest_distance_across_A": 2.48, "interface_dipole_eV": -0.27}, "standard_errors": {"work_of_separation_J_per_m2": 0.07, "electron_barrier_eV": 0.2, "hole_barrier_eV": 0.2, "interface_dipole_eV": 0.48, "shortest_distance_across_A": 0.07}, "definitions": {"electron_barrier_eV": "The substrate's conduction edge less the Fermi level.", "hole_barrier_eV": "The Fermi level less the substrate's valence edge.", "work_of_separation_J_per_m2": "The energy to part the interface into two relaxed slabs, with the film still strained.", "shortest_distance_across_A": "The shortest distance between an atom of the substrate and one of the film.", "interface_dipole_eV": "How far joining raises the film's levels against the substrate's, from where a common vacuum level puts them.", "standard_errors": "Rough allowances for tied endings, a field in a slab, charge in r²SCAN's bands or a semimetal's gap on the k-mesh. They aren't statistical, and leave out the method's own error."}, "search": ["the learned potential PET-MAD, with D3's dispersion, relaxed 32 placings of 2 pairs of endings, and has a work of separation of 3.11 J/m² for this one", "Cu₂CdSnTe₄ ends, before relaxing and in one cell of its face, in Cu, Te₂ at 1.3 Å (the cut goes through a plane of Cu₂, and leaves it partly filled, with Cu)", "CoPt ends, before relaxing and in one cell of its face, in Co, Pt at 1.9 Å", "the potential has no spin, and was given Ni in place of Co", "in the search, ferromagnetic CoPt kept its bulk's structure throughout"], "other_endings": ["in the same DFT with CoPt ending in Pt, Co at 1.9 Å, which ranks 0.04 J/m² behind: electron barrier 0.33 eV, hole barrier 0.18 eV, dipole +0.61 eV and work of separation 1.85 J/m², with a bare work function of 5.29 eV for CoPt and Pt–Cu nearest across (its joined cell's furthest atom, of Te, moved 2.10 Å; less sure, for charge in r²SCAN's own bands, a rearranged joined cell and a rearranged bare slab)", "another pair of endings ties with the first, in this ranking or in the potential's alone, so its values could have come first"], "bonding": "shortest distance across 2.48 Å (Co–Te, the film's atom first); contacts within 1.17 times their covalent radii and 0.7 Å of both atoms' shortest: Co–Te 20.7 per nm² at 2.48–2.90 Å, Co–Sn 10.4 per nm² at 2.54–2.86 Å, Co–Cu 10.4 per nm² at 2.56–2.72 Å", "structure": {"cell_A": [[6.214, 0.0, 0.0], [0.0, 6.214, 0.0], [0.0, 0.0, 50.4]], "symbols": "Cu Te Te Cd Sn Te Te Cu Cu Te Te Cd Sn Te Te Cu Cu Te Te Cd Sn Te Te Cu Cu Te Te Cd Sn Te Te Cu Pt Co Pt Co Pt Co Pt Co Pt Co Pt Co Pt Co Pt Co Pt Co Pt Co Pt Co Pt Co Pt Co Pt Co Pt Co Pt Co Pt Co Pt Co Pt Co Pt Co", "substrate_atoms": 32, "positions_from_the_learned_potential_A": [[3.11, 0.03, 7.55], [4.88, 1.68, 7.54], [1.37, 4.56, 7.54], [3.1, 3.1, 9.25], [6.21, 6.21, 9.32], [1.55, 1.54, 11.06], [4.66, 4.67, 11.06], [0.0, 3.11, 12.38], [3.11, 0.0, 12.38], [1.57, 4.65, 13.72], [4.65, 1.57, 13.72], [0.0, 0.0, 15.47], [3.11, 3.11, 15.47], [4.65, 4.65, 17.22], [1.57, 1.57, 17.22], [3.11, 0.0, 18.56], [0.0, 3.11, 18.56], [4.67, 1.54, 19.89], [1.54, 4.67, 19.89], [3.11, 3.11, 21.65], [0.0, 0.0, 21.65], [1.54, 1.54, 23.4], [4.67, 4.67, 23.4], [0.0, 3.11, 24.73], [3.11, 0.0, 24.73], [1.88, 4.42, 26.1], [4.47, 1.68, 26.03], [0.07, 6.18, 27.12], [3.39, 1.24, 28.73], [0.75, 2.58, 28.88], [4.39, 4.21, 28.79], [1.89, 5.2, 28.81], [5.68, 0.2, 42.86], [0.09, 4.55, 41.09], [5.68, 0.2, 39.31], [0.09, 4.55, 37.54], [5.68, 0.2, 35.76], [0.09, 4.55, 33.99], [5.68, 0.2, 32.22], [0.09, 4.55, 30.44], [0.71, 2.68, 42.86], [1.34, 0.82, 41.09], [0.71, 2.68, 39.31], [1.34, 0.82, 37.54], [0.71, 2.68, 35.76], [1.34, 0.82, 33.99], [0.71, 2.68, 32.22], [1.34, 0.82, 30.44], [3.2, 1.44, 42.86], [3.82, 5.79, 41.09], [3.2, 1.44, 39.31], [3.82, 5.79, 37.54], [3.2, 1.44, 35.76], [3.82, 5.79, 33.99], [3.2, 1.44, 32.22], [3.82, 5.79, 30.44], [4.44, 3.93, 42.86], [5.06, 2.06, 41.09], [4.44, 3.93, 39.31], [5.06, 2.06, 37.54], [4.44, 3.93, 35.76], [5.06, 2.06, 33.99], [4.44, 3.93, 32.22], [5.06, 2.06, 30.44], [1.96, 5.17, 42.86], [2.58, 3.31, 41.09], [1.96, 5.17, 39.31], [2.58, 3.31, 37.54], [1.96, 5.17, 35.76], [2.58, 3.31, 33.99], [1.96, 5.17, 32.22], [2.58, 3.31, 30.44]], "relaxed_positions_A": [[3.11, 0.03, 7.55], [4.88, 1.68, 7.54], [1.37, 4.56, 7.54], [3.1, 3.1, 9.25], [6.21, 6.21, 9.32], [1.55, 1.54, 11.06], [4.66, 4.67, 11.06], [0.0, 3.11, 12.38], [3.11, 0.0, 12.38], [1.57, 4.65, 13.72], [4.65, 1.57, 13.72], [0.0, 0.0, 15.47], [3.11, 3.11, 15.47], [4.65, 4.65, 17.22], [1.57, 1.57, 17.22], [3.11, 0.0, 18.56], [0.0, 3.11, 18.56], [4.67, 1.54, 19.89], [1.54, 4.67, 19.89], [3.11, 3.11, 21.65], [0.0, 0.0, 21.65], [1.54, 1.54, 23.4], [4.67, 4.67, 23.4], [0.0, 3.11, 24.73], [3.11, 0.0, 24.73], [1.87, 4.42, 26.05], [4.42, 1.7, 26.0], [0.04, 6.17, 26.99], [3.45, 1.23, 28.72], [0.8, 2.48, 28.8], [4.43, 4.33, 28.73], [1.89, 5.19, 28.74], [5.69, 0.2, 42.9], [0.1, 4.54, 41.12], [5.69, 0.2, 39.35], [0.1, 4.54, 37.58], [5.69, 0.2, 35.8], [0.09, 4.54, 34.06], [5.68, 0.19, 32.27], [0.14, 4.55, 30.5], [0.72, 2.68, 42.9], [1.34, 0.82, 41.12], [0.72, 2.68, 39.35], [1.34, 0.82, 37.58], [0.72, 2.68, 35.8], [1.34, 0.81, 34.05], [0.73, 2.67, 32.28], [1.34, 0.7, 30.55], [3.2, 1.44, 42.9], [3.82, 5.79, 41.12], [3.2, 1.44, 39.35], [3.82, 5.79, 37.58], [3.2, 1.44, 35.8], [3.83, 5.8, 34.05], [3.2, 1.46, 32.26], [3.77, 5.79, 30.62], [4.45, 3.92, 42.9], [5.07, 2.06, 41.12], [4.45, 3.92, 39.35], [5.07, 2.06, 37.58], [4.45, 3.92, 35.8], [5.07, 2.06, 34.05], [4.45, 3.92, 32.3], [5.08, 2.13, 30.52], [1.96, 5.17, 42.9], [2.58, 3.3, 41.12], [1.96, 5.17, 39.35], [2.58, 3.3, 37.58], [1.96, 5.17, 35.8], [2.58, 3.29, 34.06], [1.94, 5.14, 32.31], [2.62, 3.33, 30.48]], "largest_force_eV_per_A": 0.064}, "notes_on_the_results": {"known_limit": "Against measurements of liquid metals on crystals with a gap, this method's works of separation did worse than predicting no change. They are those of ideal, clean faces, and can be many times the measured ones, above all on diamond, SiC and nitrides. Our DFT code often warns that a k-mesh, which is shifted off Γ, lacks the crystal's symmetry. For 107 bulk crystals with that warning, the HSE06 gaps were within 0.1 eV of VASP's. Its effect on the slabs is untested. ", "warnings": ["Cu₂CdSnTe₄'s bare levels, and so the dipole, are those of its partly filled plane, and may be far from a real surface's. So may the line-up, where the crystals hardly bond.", "The Fermi level has reached r²SCAN's own valence band, whose carriers hold it back, so the barriers are less sure. The edges are read just behind the relaxed atoms.", "The joined cell has rearranged, moving an atom of Cu in Cu₂CdSnTe₄ by 5.0 Å, and another search could end elsewhere.", "Alone, the slab of Cu₂CdSnTe₄ has rearranged, moving an atom of Cu by 1.3 Å. Its bare levels are that slab's, and the work is measured against it."]}, "run_times": ["structure search with the learned potential PET-MAD and D3 (72 atoms): 286 s on 16 vCPUs (AMD EPYC).", "r²SCAN+rVV10 potentials and edges of a bulk crystal in our DFT code (8 atoms): 8 s on 16 vCPUs (AMD EPYC).", "HSE06 band edges of a bulk crystal in our DFT code (8 atoms): 22 s on 16 vCPUs (Intel Xeon).", "r²SCAN+rVV10 relaxation of a slab in our DFT code, 5 runs (32 to 72 atoms): 123 to 4,313 s each on 16 vCPUs (Intel Xeon).", "r²SCAN+rVV10 single point of a slab in our DFT code, 2 runs (72 atoms): 665 to 1,446 s each on 60 vCPUs (Intel Xeon).", "r²SCAN+rVV10 single point of a slab in our DFT code, 3 runs (32 to 40 atoms): 66 to 133 s each on 16 vCPUs (Intel Xeon).", "r²SCAN+rVV10 relaxation of a slab in our DFT code (40 atoms): 2,647 s on 16 vCPUs (Intel Xeon)."]}